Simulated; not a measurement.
{"formula": "LaPdPtSb2", "space_group": "P4/nmm", "property": "Bader charges", "method": {"name": "r²SCAN, with Bader's analysis of the density", "program": "our DFT code", "known_error": "In our tests on over 100 crystals, our DFT code's and VASP's mean charges of an element differed by 0.01 e in the median, and by about 0.3 e at most, in perchlorates, where our DFT code's match a calculation with all the electrons."}, "notes": ["Sites are numbered by element in the order of the structure's list, and are given only where an element's atoms differ by 0.05 e or more.", "A Bader charge is not an oxidation state: in a salt it's usually smaller, and in an alloy it also counts how the atoms share the space.", "Our own script averages the atoms' charges, and gives any maximum of the density on a bond between two like atoms of a non-metal or metalloid to those atoms.", "Electrons between the atoms, as in an electride, count as an atom's unless the density has a maximum there.", "The values leave out spin–orbit coupling."], "structure": {"origin_choice": 2, "cell": {"a": 4.684, "c": 10.493}, "sites": [["La", "2c", 0.25, 0.25, 0.2408], ["Pd", "2a", 0.75, 0.25, 0], ["Pt", "2c", 0.25, 0.25, 0.623], ["Sb", "2b", 0.75, 0.25, 0.5], ["Sb", "2c", 0.25, 0.25, 0.8724]], "relaxed_in": "r²SCAN", "starting_structure": "a guess, made by putting other elements into another crystal's structure, and relaxing or resizing it with learned potentials"}, "values": {"mean_charges_e": {"La": 1.64, "Pd": -0.65, "Pt": -1.24, "Sb": 0.12}, "charges_of_unlike_sites_e": {"Sb1": 0.31, "Sb2": -0.07}, "mean_basin_volumes_Å3": {"La": 23.3, "Pd": 21.1, "Pt": 24.9, "Sb": 22.9}}, "ground_state": {"method": "r²SCAN", "program": "our DFT code", "energy_above_hull_meV_per_atom": 3, "magnetic_order": "none"}, "run_times": {"this_property": ["Our DFT code, r²SCAN single point with Bader charges (10 atoms, 384 k-points): 30 s on 4 vCPUs (AMD EPYC)."]}}